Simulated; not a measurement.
{"formula": "Ba7Nb6O21", "space_group": "R-3m", "property": "a calculation that gave no result", "of": {"calculation": "a metal's optical spectrum", "settings": {"wavelength": 633, "thickness": 10, "windows": true}}, "method": {"name": "a metal's optical spectrum, for the crystal as relaxed in r²SCAN", "program": "dft"}, "structure": {"cell": {"a": 5.805, "c": 49.667}, "sites": [["Ba", "3a", 0, 0, 0], ["Ba", "6c", 0, 0, 0.1498], ["Ba", "6c", 0, 0, 0.2355], ["Ba", "6c", 0, 0, 0.382], ["Nb", "6c", 0, 0, 0.0723], ["Nb", "6c", 0, 0, 0.3097], ["Nb", "6c", 0, 0, 0.4562], ["O", "9e", 0.5, 0, 0], ["O", "18h", 0.1635, 0.8365, 0.4731], ["O", "18h", 0.1647, 0.8353, 0.0931], ["O", "18h", 0.1658, 0.8342, 0.9532]], "relaxed_in": "r²SCAN", "starting_structure": "a guess, made by putting other elements into another crystal's structure, and relaxing or resizing it with learned potentials"}, "ground_state": {"method": "r²SCAN", "program": "dft", "energy_above_hull_meV_per_atom": 0, "magnetic_order": "none"}, "notes_on_the_results": {"notes": ["It was stopped before it finished.", "The remaining notes are on the crystal's structure and ground state.", "The ground state's Fermi level lies about 0.4 eV above a gap of about 2.7 eV, with 2 electrons between them for every 34 atoms."]}, "run_times": {"this_calculation": ["r²SCAN single point with independent-particle optics, unfinished (34 atoms, 128 k-points, 213 empty bands): 5.0 h on 16 vCPUs (AMD EPYC)."]}}